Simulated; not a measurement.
{"formula": "In7S10", "space_group": "R32", "property": "surface energy and band edges", "of": {"face": "(0 1 -1 2)", "termination": "half a plane of In, with S at 0.28 Å and 2 In at 0.40 Å beneath it as cut"}, "method": {"name": "r²SCAN+rVV10 on a slab", "program": "dft"}, "notes": ["The cut leaves half of one plane on each side, and a face that ends in a whole plane can have very different values.", "The cut breaks 9.3 In–S (2.40 to 2.53 Å) bonds per nm², for the two new faces together.", "The slab is bare and stoichiometric. A learned potential (PET-OMat) chose its cut and starting positions, from which r²SCAN+rVV10 relaxed it.", "The remaining notes are on the crystal's structure and ground state.", "The gap in r²SCAN+rVV10 is typically 20 to 30% too narrow, by our tests."], "caution": "Some of these results are doubtful; see the notes after them.", "structure": {"cell": {"a": 13.329, "c": 17.435}, "sites": [["In", "6c", 0, 0, 0.0782], ["In", "18f", -0.0034, 0.5718, 0.7475], ["In", "18f", 0.0937, 0.8954, 0.27], ["S", "6c", 0, 0, 0.3274], ["S", "9d", 0.3963, 0, 0], ["S", "9e", 0.8336, 0, 0.5], ["S", "18f", 0.0342, 0.5759, 0.3948], ["S", "18f", 0.0482, 0.1934, 0.1324]], "relaxed_in": "r²SCAN+rVV10", "starting_structure": "a guess, made by putting other elements into another crystal's structure, and relaxing or resizing it with learned potentials", "slab": {"atoms": 68, "thickness_A": 13.9, "surface_cell": {"a": 9.64, "b": 13.33, "gamma": 90.0}}}, "values": {"surface_energy_J_per_m2": null, "ionisation_energy_eV": null, "electron_affinity_eV": null}, "ground_state": {"method": "r²SCAN+rVV10", "program": "dft", "energy_above_hull_meV_per_atom": 64, "magnetic_order": "none"}, "notes_on_the_results": {"notes": ["More than 3.5 Å below the face, neighbouring atoms move 0.5 Å against each other as the slab relaxes, so it may no longer be a piece of this crystal. So its figures are unreliable, and none is given as a value."], "on_the_method": {"known_error": "None applies, since it gives no value."}}, "run_times": {"this_property": ["The learned potential PET-OMat, first guess at the structure, which DFT may not use (34 atoms): 9 s on 4 vCPUs (Intel Xeon).", "The learned potential PET-OMat, screening and relaxations of candidate slabs, 4 runs: from 2.8 min (at most 128 atoms, 1 face) to 7.4 min (at most 200 atoms, 4 faces) on 16 vCPUs (AMD EPYC), summing to 19 min.", "r²SCAN+rVV10 single point, 16 runs: from 17 s (34 atoms, 24 k-points) to 8.1 min (102 atoms, 30 k-points, cell with vacuum) on 16 vCPUs, summing to 34 min.", "r²SCAN+rVV10 relaxation in a fixed cell, 5 runs (cell with vacuum): from 59 s (68 atoms, 4 k-points, 6 steps) to 3.1 min (170 atoms, 2 k-points, 7 steps) on 16 vCPUs (AMD EPYC), summing to 11 min.", "r²SCAN+rVV10 single point with band energies, 3 runs: from 12 s (34 atoms, 3×3×3 k-mesh, bands at 1 k-point) to 8.7 min (170 atoms, 4 k-points, bands at 12 k-points, cell with vacuum) on 16 vCPUs (AMD EPYC), summing to 12 min.", "HSE06 single point with band energies (34 atoms, 3×3×3 k-mesh, bands at 1 k-point): 57 s on 32 vCPUs (AMD EPYC).", "HSE06 single point (68 atoms, 2 k-points, cell with vacuum): 1.7 min on 16 vCPUs (AMD EPYC).", "Together these used 21 vCPU-hours.", "These runs were for 5 cuts of its faces together."]}}